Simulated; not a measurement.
{"material": "amorphous Al₅₂Si₂₄Ta₂₄ oxide", "family": "silicate, aluminate and oxynitride glasses", "design": {"Al": 52, "Mg": 0, "Sr": 0, "La": 0, "Y": 0, "Sc": 0, "Ta": 24, "Ti": 0, "nitrogen": 0}, "nominal_atomic_percent": {"Al": 18.18, "Si": 8.39, "Ta": 8.39, "O": 65.03}, "method": "One small cell of this glass, which a learned potential quenched from the melt. r²SCAN in the DFT code relaxed the atoms without spin, in a cell whose volume the potential had set, and HSE06 was run on the result. A gap lies between a cell's highest filled and lowest empty levels at Γ, so tail and defect states count. The formation energy is from the elements' crystals and O₂ and N₂ molecules, with no correction. The quench is many orders of magnitude faster than any real melt's, and the glass has no hydrogen or pores, so a deposited film may be denser or lighter. This composition may crystallise or unmix when it is really melted.", "check_against_measurements": "None of these values has been checked against measurements.", "atoms_in_the_cell": {"Al": 15, "O": 52, "Si": 6, "Ta": 7}, "shows_crystalline_order": false, "formation_energy_ev_per_atom": -2.994, "r2scan_gap_ev": 3.988, "hse06_gap_ev": 5.15, "relaxation": {"converged": true, "steps": 9, "energy_change_ev": -0.21, "largest_force_left_ev_per_angstrom": 0.021}, "structure_from_the_learned_potential": {"cubic_cell_side_angstrom": 10.305, "positions_angstrom": {"Al": [[4.985, 9.75, 3.215], [7.726, 5.583, 9.487], [7.959, 0.454, 4.186], [3.436, 4.928, 7.095], [10.277, 9.854, 2.316], [4.442, 0.808, 5.839], [7.524, 8.084, 4.526], [1.408, 2.2, 0.802], [1.413, 1.532, 5.962], [1.647, 7.225, 6.658], [8.412, 2.386, 2.247], [7.06, 7.662, 7.773], [3.196, 4.511, 9.78], [3.339, 1.808, 8.438], [6.454, 5.557, 6.242]], "O": [[6.925, 5.713, 7.914], [0.731, 9.05, 3.633], [2.604, 7.037, 5.23], [4.324, 8.136, 3.504], [1.051, 0.407, 1.176], [3.01, 1.217, 6.809], [9.081, 0.788, 2.79], [0.25, 9.679, 9.155], [8.217, 1.108, 5.857], [6.965, 7.279, 5.982], [6.698, 5.696, 0.539], [7.15, 2.012, 3.736], [5.361, 5.844, 2.829], [5.218, 0.136, 1.62], [8.308, 7.267, 9.189], [8.311, 6.823, 3.611], [3.58, 5.884, 8.698], [7.182, 1.584, 8.749], [2.809, 5.106, 3.265], [0.612, 2.909, 6.729], [2.703, 4.033, 5.658], [7.022, 4.254, 5.278], [0.609, 0.052, 5.964], [7.921, 9.29, 7.813], [10.055, 2.852, 1.149], [7.131, 2.31, 1.071], [9.207, 4.739, 9.726], [4.872, 3.288, 3.942], [8.581, 3.992, 2.946], [5.507, 9.999, 6.684], [2.704, 2.568, 1.878], [4.7, 5.659, 5.951], [4.342, 4.476, 0.731], [4.667, 1.213, 9.36], [8.811, 9.238, 4.796], [2.78, 9.147, 10.153], [4.117, 0.587, 4.193], [7.393, 9.861, 0.087], [6.65, 9.484, 3.854], [5.708, 2.103, 6.052], [3.464, 3.538, 8.299], [0.179, 4.917, 4.911], [1.963, 1.383, 9.509], [1.528, 4.024, 10.255], [2.59, 8.074, 7.827], [5.528, 8.099, 8.543], [4.376, 7.061, 0.641], [0.133, 5.515, 1.682], [9.573, 8.681, 1.184], [0.151, 7.786, 6.059], [1.677, 2.147, 4.333], [1.545, 5.487, 7.154]], "Si": [[6.258, 2.946, 4.731], [1.11, 4.282, 6.093], [10.305, 4.382, 0.497], [1.553, 10.147, 10.0], [5.238, 5.751, 1.193], [0.115, 9.1, 5.132]], "Ta": [[3.958, 6.431, 4.118], [6.128, 1.002, 0.238], [3.854, 7.775, 9.212], [7.073, 0.629, 7.194], [8.886, 8.952, 9.79], [3.023, 3.219, 3.583], [9.517, 5.453, 3.36]]}}, "structure_relaxed_by_dft": {"cubic_cell_side_angstrom": 10.305, "positions_angstrom": {"Al": [[4.969, 9.739, 3.228], [7.749, 5.593, 9.499], [7.961, 0.477, 4.228], [3.409, 4.922, 7.098], [10.273, 9.862, 2.344], [4.451, 0.782, 5.843], [7.516, 8.105, 4.511], [1.419, 2.204, 0.812], [1.412, 1.538, 5.934], [1.638, 7.195, 6.581], [8.372, 2.395, 2.276], [7.067, 7.686, 7.776], [3.231, 4.494, 9.786], [3.321, 1.805, 8.428], [6.464, 5.583, 6.257]], "O": [[6.922, 5.741, 7.933], [0.714, 9.051, 3.661], [2.482, 6.943, 5.085], [4.374, 8.102, 3.62], [1.044, 0.401, 1.18], [3.015, 1.229, 6.792], [9.08, 0.805, 2.815], [0.227, 9.674, 9.163], [8.215, 1.154, 5.877], [6.969, 7.293, 5.977], [6.733, 5.697, 0.553], [7.156, 2.038, 3.747], [5.322, 5.833, 2.795], [5.238, 0.131, 1.623], [8.322, 7.286, 9.206], [8.319, 6.836, 3.6], [3.586, 5.866, 8.7], [7.141, 1.578, 8.764], [2.824, 5.009, 3.218], [0.618, 2.917, 6.695], [2.747, 4.013, 5.636], [7.029, 4.268, 5.32], [0.633, 0.04, 5.988], [7.903, 9.307, 7.846], [10.057, 2.862, 1.171], [7.1, 2.363, 1.075], [9.235, 4.736, 9.722], [4.911, 3.323, 3.966], [8.543, 4.026, 2.952], [5.49, 9.995, 6.711], [2.766, 2.498, 1.849], [4.698, 5.694, 5.972], [4.423, 4.415, 0.689], [4.627, 1.261, 9.402], [8.796, 9.26, 4.829], [2.771, 9.17, 10.074], [4.114, 0.626, 4.18], [7.402, 9.916, 0.129], [6.646, 9.524, 3.866], [5.723, 2.079, 6.063], [3.441, 3.532, 8.291], [0.22, 4.91, 4.863], [1.921, 1.398, 9.498], [1.553, 4.042, 10.304], [2.665, 8.006, 7.709], [5.527, 8.081, 8.564], [4.352, 7.002, 0.594], [0.109, 5.515, 1.7], [9.553, 8.715, 1.193], [0.119, 7.781, 6.072], [1.664, 2.16, 4.3], [1.545, 5.47, 7.121]], "Si": [[6.274, 2.957, 4.772], [1.15, 4.266, 6.043], [0.012, 4.379, 0.507], [1.534, 10.158, 9.992], [5.254, 5.723, 1.178], [0.093, 9.106, 5.162]], "Ta": [[3.953, 6.364, 4.138], [6.114, 1.043, 0.247], [3.845, 7.76, 9.184], [7.052, 0.647, 7.199], [8.86, 8.976, 9.809], [3.078, 3.147, 3.552], [9.51, 5.46, 3.368]]}}, "run_times": ["a learned potential's quench at 7 K/ps in LAMMPS, 4 melts to a run, 4 runs (398 to 400 atoms): 2,539 to 4,233 s each on 4 vCPUs (AMD EPYC, Intel Xeon).", "a learned potential's quench of 6 small cells in LAMMPS (83 atoms): 200 s on 4 vCPUs (AMD EPYC).", "r²SCAN relaxation, 6 runs (80 to 83 atoms): 29 to 64 s each on 16 vCPUs (AMD EPYC).", "r²SCAN single point, 6 runs (80 to 83 atoms): 6 to 12 s each on 16 vCPUs (AMD EPYC).", "HSE06 single point, 6 runs (80 to 83 atoms): 14 to 22 s each on 16 vCPUs (AMD EPYC)."]}